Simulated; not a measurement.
{"formula": "CaAu2F8", "space_group": "Pnnm", "property": "Bader charges", "method": {"name": "r²SCAN, with Bader's analysis of the density", "program": "our DFT code", "known_error": "In our tests on over 100 crystals, our DFT code's and VASP's mean charges of an element differed by 0.01 e in the median, and by about 0.3 e at most, in perchlorates, where our DFT code's match a calculation with all the electrons."}, "notes": ["A Bader charge is not an oxidation state: in a salt it's usually smaller, and in an alloy it also counts how the atoms share the space.", "Our own script averages the atoms' charges, and gives any maximum of the density on a bond between two like atoms of a non-metal or metalloid to those atoms.", "The values leave out spin–orbit coupling.", "The remaining notes are on the crystal's structure and ground state.", "In our tests on compounds of Rh, Ir, Pd, Pt or Au with oxygen or a halogen, the gap in r²SCAN was typically 30 to 50% narrower than HSE06's, which may itself be too wide.", "With spin–orbit coupling a gap in r²SCAN is usually too narrow, so it needn't be nearer the real one than the gap without."], "caution": "The crystal's structure or ground state is in some doubt; see the notes after the results.", "structure": {"cell": {"a": 5.538, "b": 10.962, "c": 5.667}, "sites": [["Ca", "2a", 0, 0, 0], ["Au", "4g", 0.1868, 0.3073, 0], ["F", "8h", 0.1559, 0.1776, 0.2281], ["F", "8h", 0.2146, 0.432, 0.2394]], "relaxed_in": "r²SCAN", "starting_structure": "a guess, made by putting other elements into another crystal's structure, and relaxing or resizing it with learned potentials"}, "values": {"mean_charges_e": {"Ca": 1.73, "Au": 1.56, "F": -0.61}, "mean_basin_volumes_Å3": {"Ca": 11.9, "Au": 18.6, "F": 15.1}}, "ground_state": {"method": "r²SCAN", "program": "our DFT code", "energy_above_hull_meV_per_atom": 28, "magnetic_order": "none"}, "notes_on_the_results": {"notes": ["The remaining notes are on the crystal's structure and ground state.", "The crystal's relaxation began in space group P2_1/c with 22 atoms in the primitive cell, and ended within 0.03 Å of the higher symmetry of space group Pnnm.", "The crystal lies 28 meV per atom above another structure of this formula, one built by analogy with a form of CdAu₂F₈, in space group P4/mcc."]}, "run_times": {"this_property": ["Our DFT code, r²SCAN single point with Bader charges (22 atoms, 120 k-points): 12 s on 16 vCPUs (AMD EPYC)."]}}